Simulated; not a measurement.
{"formula": "SnNbF7", "space_group": "P2_1/m", "property": "effective masses", "method": {"name": "r²SCAN+rVV10 without spin–orbit coupling or phonons, as the bare bands' conductivity masses, averaged over each edge's carriers at 300 K", "program": "The DFT code and BoltzTraP2 26.3.1"}, "notes": ["The layers lie in the bc plane.", "By the lengths of its bonds it only just counts as layered, so the mass within its layers needn't be that of separate sheets.", "A carrier's mass is the harmonic mean over directions.", "The distance to the next band is the least at one k-point, among the states within 0.1 eV of the edge.", "Coordinates of k are in the reciprocal axes of the conventional cell.", "The remaining notes are on the crystal's structure and ground state.", "The gap of a halide in r²SCAN+rVV10 is typically 25 to 35% too narrow, by our tests."], "caution": "Some of these results are doubtful; see the notes after them.", "values": {"electron_mass_mₑ": 7.3, "electron_masses_by_direction_mₑ": {"at 4° from [10−1]": 3.7, "along b": 11, "at 22° from [101]": 19}, "electron_mass_within_layers_mₑ": 6.7, "electron_density_of_states_mass_mₑ": 10, "effective_density_of_conduction_states_at_300_K_per_cm3": 8.4e+20, "conduction_bottom_at": "near k = (0.38, 0, 0.4)", "distance_to_the_next_conduction_band_eV": 0.0, "hole_mass_mₑ": 4.5, "hole_masses_by_direction_mₑ": {"along c": 3.6, "along b": 5.0, "normal to the bc plane": 5.2}, "hole_mass_within_layers_mₑ": 4.2, "hole_density_of_states_mass_mₑ": 9.0, "effective_density_of_valence_states_at_300_K_per_cm3": 6.8e+20, "valence_top_at": "near k = (0.17, 0.06, −0.37)", "distance_to_the_next_valence_band_eV": 0.02}, "structure": {"cell": {"a": 4.877, "b": 7.264, "c": 6.731, "beta": 93.69}, "sites": [["Sn", "2e", 0.0503, 0.25, 0.1698], ["Nb", "2e", 0.5428, 0.25, 0.7015], ["F", "2e", 0.3773, 0.25, 0.4175], ["F", "2e", 0.404, 0.25, 0.9849], ["F", "2e", 0.8494, 0.25, 0.5447], ["F", "4f", 0.2014, 0.571, 0.1486], ["F", "4f", 0.3193, 0.0399, 0.6942]], "relaxed_in": "r²SCAN+rVV10", "starting_structure": "a guess, made by putting other elements into another crystal's structure, and relaxing or resizing it with learned potentials"}, "ground_state": {"method": "r²SCAN+rVV10", "program": "dft", "energy_above_hull_meV_per_atom": 0, "magnetic_order": "none"}, "notes_on_the_results": {"notes": ["HSE06 puts the conduction bottom at zone-boundary point k = (0.5, 0, −0.5), so the electrons' masses may differ from these."], "on_the_method": {"known_error": "We have no test on bands as narrow as its electrons' and holes', whose masses depend strongly on the functional, and whose real carriers often hop as small polarons."}}, "run_times": {"this_property": ["r²SCAN+rVV10 single point with band energies, 6 runs (18 atoms, 40 k-points): from 8 s (bands at 72 k-points) to 18 s (bands at 320 k-points) on 16 vCPUs (AMD EPYC), summing to 84 s.", "r²SCAN+rVV10 single point with band energies (18 atoms, 40 k-points, bands at 2 k-points): 10 s on 4 vCPUs (AMD EPYC).", "BoltzTraP2, band interpolation and Boltzmann transport (18 atoms, 6 bands, 691 irreducible k-points): 29 s on 4 vCPUs (Intel Xeon).", "Together these used 25 vCPU-minutes."]}}